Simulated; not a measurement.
{"film": "amorphous Ga–Zn oxide (Ga:Zn = 2:1)", "defect": "an added O₂ molecule", "method": "Plane-wave PAW DFT in our DFT code, at the one k-point (¼, ¼, ¼) and at the film's own fixed lattice. r²SCAN found the structures, with the middle of a smooth cutoff at 330 eV in the searches and then at 540 eV. HSE06, DD-PBE0 and HISS are single points at those structures, at 510 eV. DD-PBE0 has 1/ε∞ = 0.313 of exact exchange, by the film's calculated ε∞, and HISS is a double range-separated hybrid. An even number of electrons was relaxed without spin, and then tested for a lower magnetic state in r²SCAN, but not in the hybrids. \"HSE06, relaxed\" is no single point, but has each structure converged again in HSE06. At each charge DFT relaxed starting structures about the site. Where a first round of those gave a form of the wanted sort, with an even number of electrons, a learned potential proposed more. The lowest form of that sort was taken, which needn't be the lowest in the cell. Where hops were searched, it then settled, step by step, into any lower minimum that it reaches with its charge kept, either over less than 0.2 eV or, if that minimum is no hop away, by a way no higher than its lowest hop. The film wasn't annealed about it. The two added O stay bonded: as a molecule at 0, a superoxide at −1 and a peroxide at −2. Unlike other even forms, the molecule was relaxed with spin, as a triplet, and has to keep at least 1.4 of its spin of 2 on its own atoms. Two separate added O may lie lower, and so may the charge −4, as two oxide ions. The first starts lay within about 3.5 Å of the chosen O, and were followed wherever they relaxed to. No dispersion correction was added, which would lower a molecule's energy in the film. Its turning and rattling are treated as harmonic vibrations, which is crude in a wide void. A hop moves the defect by over 1.5 Å, or changes which anions are bonded to each other. It keeps its charge all the way, and in r²SCAN has a barrier back of at least 0.15 eV. Ways on which the charge leaves for a band weren't aimed at, and don't count. A hop may only cross the void that it's in, and leaving that can take several times as much, so the lowest doesn't show how mobile it is. It starts beside its cell's widest void, so the barriers to leaving that are probably higher than those between narrower places. Only the triplet's moves to other voids were aimed at, and at most sites only to those in which the molecule has at least 1.6 of its spin. That shuts out narrow voids, and any where it shares its spin with the film's O. A way counts if it keeps 1.4 at every minimum, though it may have less at a saddle. Splitting, or bonding to the film's O as a singlet, may be easier. A hop's barrier is r²SCAN's highest saddle over the start, with no zero-point energy or correction for images. Where it has several, those within 0.1 eV of that one were tested too, and some lower ones, as where its prefactor is large. Its rate adds the waiting time over any of them that lengthens the wait by a quarter or more in some method. An untested one may still be the slowest. A rate is along that one way, and counts no time in any minimum but the start. A hop's end may fall further. A single hop may be undone, so these aren't the activation energies of diffusion. Rates are from harmonic transition-state theory with quantum modes and no thermal expansion, times Skodje and Truhlar's tunnelling factor for a parabolic barrier. A prefactor is one saddle's rate divided by exp(−barrier/kT), so it includes the zero-point energy, which the barrier leaves out. Every method's rate has r²SCAN's prefactor, in which any other mode within 15 cm⁻¹ of zero counts as 15. A hop is a site's lowest of its sort in r²SCAN, even where the defect would sooner ionise. A site has no value where none of that sort was converged, and may have none where its search suggests a lower one, so those that have one needn't be typical. Nor has it one in a method in which the hop is shallow, with a filled level at its start or a counted saddle over the conduction edge or within 0.3 eV of it. Of a site's hops that end with the same sort of bonds among anions, only the lowest counts, and none does where a lower way was left unjoined. Two sites that lead to one form and hop count once. Each quantity is over the sites that have it in all the methods shown, if there are at least four, and a method that lacks over a fifth of its sites isn't shown. Any groups are by the metals about the defect's anion at the start.", "film's_making": "The film is modelled by 8 cubic, periodic and stoichiometric cells of 168 atoms, with no surface and no hydrogen of their own. A learned potential cooled each from a melt, at 10 K/ps from 1,900 to 700 K, at no pressure. r²SCAN relaxed the cells to zero pressure, though a cube keeps a shear stress of about 1 GPa, and aged them: it put a vacancy (neutral, and +2) or a proton at each O, or a hydride beside each metal atom, relaxed, undid that and relaxed again, and kept any form that was over 0.04 eV lower with no O–O or metal–metal bond. A wider search can still find lower ones. A sputtered or ALD film isn't made so, and its structure may differ.", "known_errors": {"hops": "At 14 sites of seven such defects in two compositions, r²SCAN's search was repeated with about twice the starts and paths. Two, of F and Cl in an O's place, found lower starts and hadn't ended. Of the others' 14 lowest barriers, eight stayed within 0.05 eV, and six fell, by 3 to 23%, so a lower hop is often missed. Converged again in cells four times as large, in r²SCAN at the lower cutoff, 13 barriers moved by 0.06 eV (root mean square; 4% of their mean), and one of them by about 20%. Another, which moves 26 atoms, didn't converge there. At the same structures, 94 r²SCAN barriers, none of them O₂'s, differed in VASP by 0.05 eV (root mean square; 4% of their mean), and the oxide ion's by 9%. Against the RPA at the same structures, 131 barriers of F, Cl, N₂ and the oxide ion differed by 8% in r²SCAN, 4% in HSE06, 5% in DD-PBE0 and 14% in HISS (root mean squares, over their mean of 1.3 eV). These defects' prefactors weren't tested, and nor was the harmonic approximation."}, "lab_check": {"hops": "We know of no measured barrier or rate that is surely this defect's, so these values are unchecked."}, "density_g/cm³": 5.08, "sites": "8 in 8 cells, each an O that was chosen beside its cell's widest void", "sites_at_which_a_hop_was_found,_by_charge": {"0": 8}, "the barrier of the lowest hop found at charge 0 (O₂ moves to another place), in eV": {"sites": 8, "mean": {"r²SCAN": 1.37, "HSE06": 1.46, "DD-PBE0": 1.47, "HISS": 1.51}, "standard_deviation": {"r²SCAN": 0.81, "HSE06": 0.89, "DD-PBE0": 0.9, "HISS": 0.95}, "least": {"r²SCAN": 0.44, "HSE06": 0.39, "DD-PBE0": 0.38, "HISS": 0.38}, "most": {"r²SCAN": 2.6, "HSE06": 2.84, "DD-PBE0": 2.83, "HISS": 2.84}, "note": "At 8 of them, in some method and with electrons at the conduction edge, the defect may sooner change its charge."}, "log10 of the rate per second of the lowest hop found at charge 0 (O₂ moves to another place), at 100 °C": {"sites": 7, "mean": {"r²SCAN": -4.4, "HSE06": -5.5, "DD-PBE0": -5.6, "HISS": -6.2}, "standard_deviation": {"r²SCAN": 9.5, "HSE06": 10.4, "DD-PBE0": 10.6, "HISS": 11.4}}, "log10 of the rate per second of the lowest hop found at charge 0 (O₂ moves to another place), at 250 °C": {"sites": 7, "mean": {"r²SCAN": 0.2, "HSE06": -0.6, "DD-PBE0": -0.7, "HISS": -1.1}, "standard_deviation": {"r²SCAN": 6.9, "HSE06": 7.5, "DD-PBE0": 7.6, "HISS": 8.2}}, "log10 of the rate per second of the lowest hop found at charge 0 (O₂ moves to another place), at 400 °C": {"sites": 7, "mean": {"r²SCAN": 2.7, "HSE06": 2.1, "DD-PBE0": 2.1, "HISS": 1.7}, "standard_deviation": {"r²SCAN": 5.4, "HSE06": 5.9, "DD-PBE0": 6.0, "HISS": 6.4}}}